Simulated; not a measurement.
{"formula": "Ra3USe7", "space_group": "Imm2", "property": "Bader charges", "method": {"name": "r²SCAN+rVV10, with Bader's analysis of the density", "program": "our DFT code", "known_error": "In our tests on over 100 crystals, our DFT code's and VASP's mean charges of an element differed by 0.01 e in the median, and by about 0.3 e at most, in perchlorates, where our DFT code's match a calculation with all the electrons."}, "notes": ["Sites are numbered by element in the order of the structure's list, and are given only where an element's atoms differ by 0.05 e or more.", "A Bader charge is not an oxidation state: in a salt it's usually smaller, and in an alloy it also counts how the atoms share the space.", "Our own script averages the atoms' charges, and gives any maximum of the density on a bond between two like atoms of a non-metal or metalloid to those atoms.", "The values leave out spin–orbit coupling.", "The remaining notes are on the crystal's structure and ground state.", "Nearly all the compounds of Ra from which the hull is built are copies of like elements' compounds, so a missing competing phase is likelier than usual.", "A partly filled 5f shell has several states in r²SCAN, and a calculation can end in one that is up to 0.1 eV per atom above the lowest, with another gap and another ranking of the magnetic orders.", "The ground state's moments on uranium are the spins alone, without the orbital moments that spin–orbit coupling brings. The real moments on uranium, and their order, may be quite different, or they may vanish.", "r²SCAN puts the filled 5f levels of uranium too high and the empty ones too low, so the real gap may be much wider than r²SCAN's.", "r²SCAN+rVV10 can choose the wrong magnetic order, or give one to a crystal that really has none."], "caution": "The crystal's structure or ground state is in some doubt; see the notes after the results.", "structure": {"cell": {"a": 5.875, "b": 12.625, "c": 9.644}, "sites": [["Ra", "2a", 0, 0, 0], ["Ra", "4d", 0, 0.2577, 0.2942], ["U", "2b", 0, 0.5, 0.9139], ["Se", "2a", 0, 0, 0.3599], ["Se", "4c", 0.2969, 0, 0.6928], ["Se", "4d", 0, 0.2728, 0.9491], ["Se", "4d", 0, 0.4056, 0.6232]], "relaxed_in": "r²SCAN+rVV10", "starting_structure": "a guess, made by putting other elements into another crystal's structure, with its cell estimated from like compounds, by learned potentials and a fit to DFT's volumes"}, "values": {"mean_charges_e": {"Ra": 1.48, "U": 2.0, "Se": -0.92}, "charges_of_unlike_sites_e": {"Se1": -1.23, "Se2": -0.65, "Se3": -1.26, "Se4": -0.69}, "mean_basin_volumes_Å3": {"Ra": 31.1, "U": 20.4, "Se": 34.6}}, "ground_state": {"method": "r²SCAN+rVV10", "program": "our DFT code", "energy_above_hull_meV_per_atom": 18, "magnetic_order": "antiferromagnetic"}, "notes_on_the_results": {"notes": ["The remaining notes are on the crystal's structure and ground state.", "The ground state's band edges weren't searched for again with spin–orbit coupling, so its gap with that may be too wide."]}, "run_times": {"this_property": ["Our DFT code, r²SCAN+rVV10 single point with Bader charges (22 atoms, 80 k-points, spin-polarised): 3.6 min on 16 vCPUs (AMD EPYC)."]}}